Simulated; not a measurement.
{"material": "P-6m2 WN(10-12) on P6₃/mmc CuAlO₂(10-10)", "family": "metals on semiconductors and insulators", "design": {"substrate": "CuAlO2 P6_3/mmc", "film": "WN", "fit": 1}, "method": "One abrupt interface between two stoichiometric slabs in vacuum, at 0 K, with the film strained to the substrate. Indices are on the axes of each space group's standard setting. Each crystal was relaxed beforehand in r²SCAN+rVV10 in VASP. The learned potential PET-MAD ranked its faces and endings, and with D3 chose the arrangement, and but for magnetic metals and some other magnets set the film's thinning and inner displacements and each slab's far face, which DFT holds as they are. r²SCAN+rVV10 in our DFT code (PAW, 480 eV, dipole correction) relaxed up to 6 Å on each side of the interface, and the same atoms of each slab alone, for up to three pairs of endings. The values are those of the pair with the highest work of separation less the cost of its two cuts, which is the potential's less what the bare slabs gain in DFT. Band edges are those of the unstrained bulk crystals in HSE06, plus any spin–orbit shift from r²SCAN in VASP, lined up by the atoms' potentials in each slab's middle, and followed to the interface along any field there.", "check_against_measurements": {"summary": "The barriers were compared with published measurements on 249 pairs, whatever face was measured and with a pair's two barriers related by its measured gap, and were 0.45 eV off for electrons and 0.53 for holes (root mean square), with the largest misses on wide gaps. Their differences between two substrates under one metal beat predicting none, though for electrons only narrowly without the gaps of over 5 eV, but those between two metals on one substrate didn't: they were 0.44 eV off against 0.38, though 70% of those measured at 0.2 eV or more had the right sign. The works were compared with those of 62 pairs, mostly from liquid drops on ceramics or glass and then raised by 28% (the median by which the solid metals' calculated surface energies exceed their liquids' measured surface tensions), and were 0.76 J/m² too high on average, most of all on nitrides, SiC and diamond, and their differences were worse than predicting none (1.04 against 0.54 J/m²). The dipole is unchecked. Where two metals' barriers were calculated to differ by 0.65 eV or more, the measured difference was typically a third of that, so a ranking of metals is the calculation's, and may not hold in real contacts. The 25 electron barriers that were calculated at 0.6 eV or less, with 1.5 eV or more for holes, were 0.5 eV too low on average. About a fifth of the library was added after this comparison: most of its magnets, ordered alloys and semimetals, every crystal of over 24 atoms, and those with Pr, Nd or a noble gas. Eleven electron barriers with those metals, seven of them Cr's, were then 0.77 eV off, or 0.43 without Cr on BN, which was 2.2 eV too low. Three more were stopped unfinished.", "properties": {"electron barrier": {"bar": "missed, with an error in a change of substrate of 0.63 eV, against a bar of 0.40 and 1.31 for predicting no change", "least_change_taken_as_resolved": "0.65 eV"}, "hole barrier": {"bar": "missed, with an error in a change of substrate of 0.80 eV, against a bar of 0.40 and 1.71 for predicting no change", "least_change_taken_as_resolved": "0.8 eV"}}, "failed": {"a barrier's change between two metals on one substrate": "an error of 0.44 eV, against a bar of 0.40 and 0.38 for predicting no change", "work of separation": "an error in a change of 1.04 J/m², against a bar of 0.45 and 0.54 for predicting no change"}}, "known_limit": "Against measurements of liquid metals on crystals with a gap, this method's works of separation did worse than predicting no change. They are those of ideal, clean faces, and can be many times the measured ones, above all on diamond, SiC and nitrides.", "warnings": ["Nothing tests how far the two crystals would react in time, or whether this interface could be grown. Other faces, endings or oxygen contents can give very different values."], "caution": "Some of these results are doubtful; see the notes after them.", "substrate": {"formula": "CuAlO2", "space_group": "P6_3/mmc", "lattice_lengths_A": [2.834, 2.834, 11.297], "face": "(10-10)", "cells_in_the_ending": 1, "outer_planes_before_relaxing": "CuO₂, Al₂ at 0.8 Å, CuO₂ at 1.6 Å, CuO₂ at 2.5 Å", "on_the_relaxed_bare_face": "each element's outermost atom lies at a depth of 0.0 Å for Cu, 0.0 Å for O and 0.8 Å for Al", "hse06_gap_eV": 3.5, "r2scan_rvv10_gap_without_spin_orbit_coupling_eV": 2.26, "spin_orbit_coupling_included": true, "bare_ionisation_energy_eV": 6.17, "bare_electron_affinity_eV": 2.67}, "film": {"formula": "WN", "space_group": "P-6m2", "lattice_lengths_A": [2.845, 2.845, 2.888], "face": "(10-12)", "cells_in_the_ending": 1, "outer_planes_before_relaxing": "W, N at 0.8 Å, W at 1.2 Å, N at 2.1 Å", "on_the_relaxed_bare_face": "each element's outermost atom lies at a depth of 0.0 Å for W and 0.7 Å for N", "note": "The lattice lengths are the unstrained crystal's, and the bare levels the strained film's.", "bare_work_function_eV": 4.41}, "fit": "2 cells of WN(10-12) on 1 of CuAlO₂(10-10), with [1-210] along [1-210], in 32.0 Å² and 104 atoms; the film is strained by −0.4% and −1.1% in the plane and +0.9% along its normal", "values": {"electron_barrier_eV": 1.01, "hole_barrier_eV": 2.49, "work_of_separation_J_per_m2": 2.45, "shortest_distance_across_A": 1.98, "interface_dipole_eV": 0.73}, "standard_errors": {}, "definitions": {"electron_barrier_eV": "The substrate's conduction edge less the Fermi level.", "hole_barrier_eV": "The Fermi level less the substrate's valence edge.", "work_of_separation_J_per_m2": "The energy to part the interface into two relaxed slabs, with the film still strained.", "shortest_distance_across_A": "The shortest distance between an atom of the substrate and one of the film.", "interface_dipole_eV": "How far joining raises the film's levels against the substrate's, from where a common vacuum level puts them."}, "search": ["the learned potential PET-MAD, with D3's dispersion, relaxed 32 placings, and has a work of separation of 2.43 J/m² for this one", "CuAlO₂ ends, before relaxing and in one cell of its face, in CuO₂, Al₂ at 0.8 Å, CuO₂ at 1.6 Å, CuO₂ at 2.5 Å", "WN ends, before relaxing and in one cell of its face, in W, N at 0.8 Å, W at 1.2 Å, N at 2.1 Å"], "other_endings": [], "bonding": "shortest distance across 1.98 Å (W–O, the film's atom first); contacts within 1.17 times their covalent radii and 0.7 Å of both atoms' shortest: W–O 6.2 per nm² at 1.98–2.19 Å, W–Cu 9.4 per nm² at 2.51–2.65 Å", "structure": {"cell_A": [[2.834, 0.0, 0.0], [0.0, 11.297, 0.0], [0.0, 0.0, 46.08]], "symbols": "Cu O O Al Al Cu O O Cu O O Al Al Cu O O Cu O O Al Al Cu O O Cu O O Al Al Cu O O Cu O O Al Al Cu O O Cu O O Al Al Cu O O Cu O O Al Al Cu O O Cu O O Al Al Cu O O N W N W N W N W N W N W N W N W N W N W N W N W N W N W N W N W N W N W N W N W", "substrate_atoms": 64, "positions_from_the_learned_potential_A": [[0.0, 2.82, 6.76], [2.83, 0.96, 6.78], [2.83, 4.68, 6.79], [1.42, 0.2, 7.6], [1.42, 5.44, 7.6], [2.83, 8.47, 8.41], [2.83, 10.34, 8.31], [2.83, 6.6, 8.31], [1.42, 2.82, 9.29], [1.42, 0.97, 9.29], [1.42, 4.68, 9.29], [2.83, 11.27, 10.05], [2.83, 5.67, 10.05], [1.42, 8.47, 10.85], [1.42, 10.32, 10.86], [1.42, 6.62, 10.86], [0.0, 2.82, 11.69], [0.0, 0.96, 11.69], [2.83, 4.69, 11.69], [1.42, 0.0, 12.51], [1.42, 5.65, 12.51], [2.83, 8.47, 13.33], [2.83, 10.33, 13.33], [2.83, 6.61, 13.33], [1.42, 2.82, 14.15], [1.42, 0.96, 14.15], [1.42, 4.69, 14.15], [0.0, 0.0, 14.96], [0.0, 5.65, 14.96], [1.42, 8.47, 15.78], [1.42, 10.33, 15.78], [1.42, 6.61, 15.78], [0.0, 2.82, 16.6], [0.0, 0.96, 16.6], [0.0, 4.69, 16.6], [1.42, 0.0, 17.42], [1.42, 5.65, 17.42], [2.83, 8.47, 18.24], [2.83, 10.33, 18.24], [2.83, 6.61, 18.24], [1.42, 2.82, 19.05], [1.42, 0.96, 19.05], [1.42, 4.69, 19.05], [0.0, 0.0, 19.87], [0.0, 5.65, 19.87], [1.42, 8.48, 20.7], [1.42, 10.33, 20.72], [1.42, 6.63, 20.7], [0.0, 2.81, 21.48], [0.0, 0.94, 21.54], [0.0, 4.7, 21.49], [1.42, 11.26, 22.36], [1.42, 5.66, 22.28], [0.0, 8.48, 23.27], [2.83, 10.34, 23.28], [0.0, 6.61, 23.2], [1.42, 2.79, 23.84], [1.42, 0.99, 23.97], [1.42, 4.6, 23.84], [2.83, 0.16, 24.89], [0.01, 5.51, 24.68], [1.41, 8.92, 26.51], [1.41, 10.76, 25.85], [1.42, 5.95, 25.74], [1.4, 7.52, 39.32], [2.82, 8.65, 38.59], [2.82, 10.72, 38.16], [1.4, 0.81, 37.52], [1.4, 8.63, 36.95], [2.82, 10.05, 36.17], [2.82, 0.84, 35.84], [1.4, 7.9, 34.96], [1.4, 10.04, 34.54], [2.82, 0.17, 33.71], [2.82, 7.95, 33.3], [1.4, 9.35, 32.47], [1.4, 0.19, 32.05], [2.82, 7.23, 31.25], [2.82, 9.38, 30.85], [1.41, 10.78, 29.98], [1.41, 7.22, 29.67], [2.82, 8.6, 28.75], [2.83, 10.67, 28.42], [1.41, 0.85, 27.53], [1.4, 1.87, 39.32], [2.82, 3.0, 38.59], [2.82, 5.07, 38.16], [1.4, 6.46, 37.52], [1.4, 2.98, 36.95], [2.82, 4.4, 36.17], [2.82, 6.49, 35.84], [1.4, 2.25, 34.96], [1.4, 4.4, 34.54], [2.82, 5.82, 33.71], [2.82, 2.3, 33.3], [1.4, 3.69, 32.46], [1.4, 5.8, 32.05], [2.82, 1.61, 31.2], [2.82, 3.71, 30.81], [1.41, 5.09, 29.91], [1.41, 1.59, 29.56], [2.82, 2.92, 28.66], [2.83, 5.01, 28.29], [1.42, 6.58, 27.6]], "relaxed_positions_A": [[0.0, 2.82, 6.76], [2.83, 0.96, 6.78], [2.83, 4.68, 6.79], [1.42, 0.2, 7.6], [1.42, 5.44, 7.6], [2.83, 8.47, 8.41], [2.83, 10.34, 8.31], [2.83, 6.6, 8.31], [1.42, 2.82, 9.29], [1.42, 0.97, 9.29], [1.42, 4.68, 9.29], [2.83, 11.27, 10.05], [2.83, 5.67, 10.05], [1.42, 8.47, 10.85], [1.42, 10.32, 10.86], [1.42, 6.62, 10.86], [0.0, 2.82, 11.69], [0.0, 0.96, 11.69], [2.83, 4.69, 11.69], [1.42, 0.0, 12.51], [1.42, 5.65, 12.51], [2.83, 8.47, 13.33], [2.83, 10.33, 13.33], [2.83, 6.61, 13.33], [1.42, 2.82, 14.15], [1.42, 0.96, 14.15], [1.42, 4.69, 14.15], [0.0, 0.0, 14.96], [0.0, 5.65, 14.96], [1.42, 8.47, 15.78], [1.42, 10.33, 15.78], [1.42, 6.61, 15.78], [0.0, 2.82, 16.6], [0.0, 0.96, 16.6], [0.0, 4.69, 16.6], [1.42, 0.0, 17.42], [1.42, 5.65, 17.42], [2.83, 8.47, 18.24], [2.83, 10.33, 18.24], [2.83, 6.61, 18.24], [1.42, 2.82, 19.05], [1.42, 0.96, 19.05], [1.42, 4.69, 19.05], [0.0, 0.0, 19.87], [0.0, 5.65, 19.87], [1.42, 8.47, 20.7], [1.42, 10.32, 20.71], [1.42, 6.62, 20.69], [-0.0, 2.8, 21.49], [-0.0, 0.93, 21.53], [-0.0, 4.69, 21.47], [1.42, 11.25, 22.37], [1.42, 5.64, 22.29], [-0.0, 8.45, 23.26], [2.83, 10.31, 23.26], [-0.0, 6.58, 23.2], [1.42, 2.77, 23.82], [1.41, 0.97, 23.95], [1.42, 4.57, 23.81], [2.83, 0.11, 24.88], [-0.0, 5.48, 24.7], [1.41, 8.88, 26.5], [1.41, 10.76, 25.86], [1.41, 5.89, 25.74], [1.41, 7.56, 39.33], [2.83, 8.7, 38.59], [2.83, 10.77, 38.16], [1.42, 0.86, 37.53], [1.42, 8.67, 36.96], [2.83, 10.09, 36.17], [2.83, 0.89, 35.84], [1.41, 7.94, 34.96], [1.41, 10.09, 34.54], [2.83, 0.22, 33.72], [2.83, 7.99, 33.3], [1.41, 9.39, 32.48], [1.41, 0.25, 32.02], [2.83, 7.3, 31.22], [2.83, 9.42, 30.82], [1.41, 10.81, 29.97], [1.41, 7.3, 29.61], [2.83, 8.69, 28.73], [2.83, 10.76, 28.41], [1.41, 0.89, 27.52], [1.41, 1.92, 39.33], [2.83, 3.05, 38.59], [2.83, 5.12, 38.16], [1.42, 6.5, 37.53], [1.42, 3.03, 36.96], [2.83, 4.45, 36.17], [2.83, 6.54, 35.84], [1.41, 2.3, 34.96], [1.41, 4.44, 34.54], [2.83, 5.86, 33.72], [2.83, 2.34, 33.3], [1.41, 3.73, 32.45], [1.41, 5.87, 32.03], [2.83, 1.67, 31.19], [2.83, 3.76, 30.76], [1.41, 5.15, 29.93], [1.41, 1.67, 29.51], [2.83, 3.01, 28.64], [2.83, 5.07, 28.33], [1.41, 6.62, 27.58]], "largest_force_eV_per_A": 0.07}, "notes_on_the_results": {"warnings": ["The crystals have begun to react or mix, and the values include that. These atoms have lost at least half of their shortest bonds to their own crystal, and are bonded to the other: 1 Cu of CuAlO₂ (from O to W)."]}, "run_times": ["structure search with the learned potential PET-MAD and D3 (104 atoms): 261 s on 16 vCPUs (AMD EPYC).", "r²SCAN+rVV10 potentials and edges of a bulk crystal in our DFT code (8 atoms): 6 s on 16 vCPUs (Intel Xeon).", "HSE06 band edges of a bulk crystal in our DFT code (8 atoms): 10 s on 16 vCPUs (Intel Xeon).", "r²SCAN+rVV10 relaxation of a slab in our DFT code, 3 runs (40 to 104 atoms): 69 to 374 s each on 16 vCPUs (AMD EPYC).", "r²SCAN+rVV10 single point of a slab in our DFT code, 3 runs (40 to 104 atoms): 47 to 338 s each on 16 vCPUs (AMD EPYC)."]}